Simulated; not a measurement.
{"material": "Pm-3m RuAl(100) on P6₃/m Si₃N₄(10-10)", "family": "metals on semiconductors and insulators", "design": {"substrate": "Si3N4", "film": "RuAl", "fit": 1}, "method": "One abrupt interface between two stoichiometric slabs in vacuum, at 0 K, with the film strained to the substrate. Indices are on the axes of each space group's standard setting. Each crystal was relaxed beforehand in r²SCAN+rVV10 in VASP. The learned potential PET-MAD ranked its faces and endings, and with D3 chose the arrangement, and but for magnetic metals and some other magnets set the film's thinning and inner displacements and each slab's far face, which DFT holds as they are. r²SCAN+rVV10 in our DFT code (PAW, 480 eV, dipole correction) relaxed up to 6 Å on each side of the interface, and the same atoms of each slab alone, for up to three pairs of endings. The values are those of the pair with the highest work of separation less the cost of its two cuts, which is the potential's less what the bare slabs gain in DFT. Band edges are those of the unstrained bulk crystals in HSE06, plus any spin–orbit shift from r²SCAN in VASP, lined up by the atoms' potentials in each slab's middle, and followed to the interface along any field there.", "check_against_measurements": {"summary": "The barriers were compared with published measurements on 249 pairs, whatever face was measured and with a pair's two barriers related by its measured gap, and were 0.45 eV off for electrons and 0.53 for holes (root mean square), with the largest misses on wide gaps. Their differences between two substrates under one metal beat predicting none, though for electrons only narrowly without the gaps of over 5 eV, but those between two metals on one substrate didn't: they were 0.44 eV off against 0.38, though 70% of those measured at 0.2 eV or more had the right sign. The works were compared with those of 62 pairs, mostly from liquid drops on ceramics or glass and then raised by 28% (the median by which the solid metals' calculated surface energies exceed their liquids' measured surface tensions), and were 0.76 J/m² too high on average, most of all on nitrides, SiC and diamond, and their differences were worse than predicting none (1.04 against 0.54 J/m²). The dipole is unchecked. Where two metals' barriers were calculated to differ by 0.65 eV or more, the measured difference was typically a third of that, so a ranking of metals is the calculation's, and may not hold in real contacts. The 25 electron barriers that were calculated at 0.6 eV or less, with 1.5 eV or more for holes, were 0.5 eV too low on average. About a fifth of the library was added after this comparison: most of its magnets, ordered alloys and semimetals, every crystal of over 24 atoms, and those with Pr, Nd or a noble gas. Eleven electron barriers with those metals, seven of them Cr's, were then 0.77 eV off, or 0.43 without Cr on BN, which was 2.2 eV too low. Three more were stopped unfinished.", "properties": {"electron barrier": {"bar": "missed, with an error in a change of substrate of 0.63 eV, against a bar of 0.40 and 1.31 for predicting no change", "least_change_taken_as_resolved": "0.65 eV"}, "hole barrier": {"bar": "missed, with an error in a change of substrate of 0.80 eV, against a bar of 0.40 and 1.71 for predicting no change", "least_change_taken_as_resolved": "0.8 eV"}}, "failed": {"a barrier's change between two metals on one substrate": "an error of 0.44 eV, against a bar of 0.40 and 0.38 for predicting no change", "work of separation": "an error in a change of 1.04 J/m², against a bar of 0.45 and 0.54 for predicting no change"}}, "known_limit": "Against measurements of liquid metals on crystals with a gap, this method's works of separation did worse than predicting no change. They are those of ideal, clean faces, and can be many times the measured ones, above all on diamond, SiC and nitrides.", "warnings": ["Nothing tests how far the two crystals would react in time, or whether this interface could be grown. Other faces, endings or oxygen contents can give very different values."], "caution": "Some of these results are doubtful; see the notes after them.", "substrate": {"formula": "Si3N4", "space_group": "P6_3/m", "lattice_lengths_A": [7.597, 7.597, 2.903], "face": "(10-10)", "cells_in_the_ending": 1, "outer_planes_before_relaxing": "Si, N₃ at 0.6 Å, Si at 1.1 Å, Si at 1.5 Å", "on_the_relaxed_bare_face": "each element's outermost atom lies at a depth of 0.0 Å for N and 0.5 Å for Si", "hse06_gap_eV": 5.79, "r2scan_rvv10_gap_without_spin_orbit_coupling_eV": 4.97, "spin_orbit_coupling_included": false, "bare_ionisation_energy_eV": 8.12, "bare_electron_affinity_eV": 2.33}, "film": {"formula": "RuAl", "space_group": "Pm-3m", "lattice_lengths_A": [2.979, 2.979, 2.979], "face": "(100)", "cells_in_the_ending": 1, "outer_planes_before_relaxing": "Ru, Al at 1.5 Å, Ru at 3.0 Å", "on_the_relaxed_bare_face": "each element's outermost atom lies at a depth of 0.0 Å for Ru and 1.3 Å for Al", "note": "The lattice lengths are the unstrained crystal's, and the bare levels the strained film's.", "bare_work_function_eV": 4.35}, "fit": "5 cells of RuAl(100) on 2 of Si₃N₄(10-10), with [010] along [0001], in 44.1 Å² and 124 atoms; the film is strained by +2.0% and −2.5% in the plane and +0.5% along its normal", "values": {"electron_barrier_eV": 3.2, "hole_barrier_eV": 2.59, "work_of_separation_J_per_m2": 3.71, "shortest_distance_across_A": 2.14, "interface_dipole_eV": -1.18}, "standard_errors": {}, "definitions": {"electron_barrier_eV": "The substrate's conduction edge less the Fermi level.", "hole_barrier_eV": "The Fermi level less the substrate's valence edge.", "work_of_separation_J_per_m2": "The energy to part the interface into two relaxed slabs, with the film still strained.", "shortest_distance_across_A": "The shortest distance between an atom of the substrate and one of the film.", "interface_dipole_eV": "How far joining raises the film's levels against the substrate's, from where a common vacuum level puts them."}, "search": ["the learned potential PET-MAD, with D3's dispersion, relaxed 32 placings of 2 pairs of endings, and has a work of separation of 3.89 J/m² for this one", "Si₃N₄ ends, before relaxing and in one cell of its face, in Si, N₃ at 0.6 Å, Si at 1.1 Å, Si at 1.5 Å", "RuAl ends, before relaxing and in one cell of its face, in Ru, Al at 1.5 Å, Ru at 3.0 Å"], "other_endings": ["in the same DFT with RuAl ending in Al, Ru at 1.5 Å, Al at 3.0 Å, which ranks 1.08 J/m² behind: electron barrier 3.35 eV, hole barrier 2.44 eV, dipole −2.45 eV and work of separation 2.73 J/m², with a bare work function of 3.24 eV for RuAl and Al–N nearest across (its joined cell's furthest atom, of Ru, moved 0.60 Å; less sure, for states deep in a bare slab's gap)"], "bonding": "shortest distance across 2.14 Å (Ru–N, the film's atom first); contacts within 1.17 times their covalent radii and 0.7 Å of both atoms' shortest: Ru–N 13.6 per nm² at 2.14–2.48 Å, Ru–Si 6.8 per nm² at 2.23–2.46 Å", "structure": {"cell_A": [[2.903, 0.0, 0.0], [0.0, 15.194, 0.0], [0.0, 0.0, 43.2]], "symbols": "Si N N N Si Si N N Si Si N N N Si Si N N N Si Si N N Si Si N N N Si Si N N N Si Si N N Si Si N N N Si Si N N N Si Si N N Si Si N N N Si Si N N N Si Si N N Si Si N N N Si Si N N N Si Si N N Si Si N N N Si Al Ru Al Ru Al Ru Al Ru Al Ru Al Ru Al Ru Al Ru Al Ru Al Ru Al Ru Al Ru Al Ru Al Ru Al Ru Al Ru Al Ru Al Ru Al Ru Al Ru", "substrate_atoms": 84, "positions_from_the_learned_potential_A": [[0.72, 7.37, 6.9], [2.18, 3.79, 6.72], [2.18, 6.57, 6.84], [0.73, 1.39, 7.02], [2.18, 2.33, 7.43], [2.18, 5.01, 7.79], [0.73, 5.27, 8.75], [2.18, 2.35, 9.18], [0.73, 2.41, 10.13], [0.72, 5.4, 10.49], [2.18, 6.23, 10.93], [0.73, 1.01, 11.14], [0.73, 3.8, 11.15], [2.18, 0.22, 11.64], [0.73, 3.58, 12.87], [2.18, 7.6, 13.35], [2.18, 2.78, 13.37], [0.73, 5.17, 13.57], [2.18, 6.0, 14.02], [2.18, 1.38, 14.39], [0.73, 1.41, 15.34], [2.18, 6.19, 15.75], [0.73, 6.22, 16.69], [0.73, 1.59, 17.07], [2.18, 2.43, 17.52], [0.73, 4.82, 17.72], [0.73, 0.0, 17.74], [2.18, 4.01, 18.22], [0.73, 7.38, 19.45], [2.18, 3.82, 19.9], [2.18, 6.58, 19.98], [0.73, 1.38, 20.11], [2.18, 2.23, 20.51], [2.18, 5.16, 20.99], [0.73, 5.14, 21.95], [2.18, 2.51, 22.21], [0.73, 2.31, 23.09], [0.73, 5.04, 23.68], [2.18, 5.85, 24.15], [0.72, 0.7, 23.62], [0.73, 3.44, 24.4], [2.18, 0.14, 24.34], [0.72, 14.96, 6.9], [2.18, 11.39, 6.72], [2.18, 14.16, 6.84], [0.73, 8.99, 7.02], [2.18, 9.93, 7.43], [2.18, 12.61, 7.79], [0.73, 12.87, 8.75], [2.18, 9.95, 9.18], [0.73, 10.01, 10.13], [0.72, 13.0, 10.49], [2.18, 13.83, 10.93], [0.73, 8.61, 11.14], [0.73, 11.4, 11.15], [2.18, 7.81, 11.64], [0.73, 11.18, 12.87], [2.18, 15.19, 13.35], [2.18, 10.37, 13.37], [0.73, 12.77, 13.57], [2.18, 13.6, 14.02], [2.18, 8.97, 14.39], [0.73, 9.0, 15.34], [2.18, 13.79, 15.75], [0.73, 13.82, 16.69], [0.73, 9.19, 17.07], [2.18, 10.03, 17.52], [0.73, 12.42, 17.72], [0.73, 7.6, 17.74], [2.18, 11.61, 18.22], [0.73, 14.98, 19.45], [2.18, 11.4, 19.94], [2.18, 14.18, 19.99], [0.73, 8.97, 20.18], [2.18, 9.81, 20.61], [2.18, 12.76, 21.0], [0.73, 12.77, 21.97], [2.18, 10.04, 22.34], [0.73, 9.87, 23.27], [0.73, 12.75, 23.7], [2.18, 13.58, 24.18], [0.72, 8.24, 23.84], [0.73, 11.18, 24.46], [2.17, 7.56, 24.55], [0.73, 13.14, 36.48], [2.18, 14.66, 35.2], [0.73, 13.14, 33.65], [2.18, 14.66, 32.19], [0.73, 13.21, 30.7], [2.18, 14.7, 29.1], [0.73, 12.92, 27.74], [2.18, 14.38, 26.35], [0.73, 10.1, 36.48], [2.18, 11.62, 35.2], [0.73, 10.1, 33.65], [2.18, 11.62, 32.19], [0.73, 10.1, 30.77], [2.18, 11.64, 29.29], [0.73, 10.14, 27.97], [2.18, 11.25, 26.04], [0.73, 7.06, 36.48], [2.18, 8.58, 35.2], [0.73, 7.06, 33.65], [2.18, 8.58, 32.19], [0.73, 7.03, 30.75], [2.18, 8.57, 29.32], [0.73, 7.09, 27.85], [2.19, 8.74, 26.52], [0.73, 4.02, 36.48], [2.18, 5.54, 35.2], [0.73, 4.02, 33.65], [2.18, 5.54, 32.19], [0.73, 3.97, 30.68], [2.18, 5.52, 29.24], [0.73, 4.11, 27.68], [2.18, 5.77, 26.32], [0.73, 0.98, 36.48], [2.18, 2.5, 35.2], [0.73, 0.98, 33.65], [2.18, 2.5, 32.19], [0.73, 1.0, 30.66], [2.18, 2.48, 29.06], [0.73, 1.07, 27.4], [2.18, 2.93, 25.9]], "relaxed_positions_A": [[0.72, 7.37, 6.9], [2.18, 3.79, 6.72], [2.18, 6.57, 6.84], [0.73, 1.39, 7.02], [2.18, 2.33, 7.43], [2.18, 5.01, 7.79], [0.73, 5.27, 8.75], [2.18, 2.35, 9.18], [0.73, 2.41, 10.13], [0.72, 5.4, 10.49], [2.18, 6.23, 10.93], [0.73, 1.01, 11.14], [0.73, 3.8, 11.15], [2.18, 0.22, 11.64], [0.73, 3.58, 12.87], [2.18, 7.6, 13.35], [2.18, 2.78, 13.37], [0.73, 5.17, 13.57], [2.18, 6.0, 14.02], [2.18, 1.38, 14.39], [0.73, 1.41, 15.34], [2.18, 6.19, 15.75], [0.73, 6.22, 16.69], [0.73, 1.59, 17.07], [2.18, 2.43, 17.52], [0.73, 4.82, 17.72], [0.73, 0.0, 17.74], [2.18, 4.01, 18.22], [0.73, 7.38, 19.45], [2.18, 3.82, 19.9], [2.18, 6.57, 19.97], [0.73, 1.39, 20.09], [2.18, 2.23, 20.52], [2.18, 5.16, 20.99], [0.73, 5.14, 21.94], [2.18, 2.48, 22.21], [0.73, 2.28, 23.11], [0.73, 5.04, 23.68], [2.18, 5.85, 24.14], [0.73, 0.69, 23.67], [0.73, 3.44, 24.4], [2.18, 0.15, 24.46], [0.72, 14.96, 6.9], [2.18, 11.39, 6.72], [2.18, 14.16, 6.84], [0.73, 8.99, 7.02], [2.18, 9.93, 7.43], [2.18, 12.61, 7.79], [0.73, 12.87, 8.75], [2.18, 9.95, 9.18], [0.73, 10.01, 10.13], [0.72, 13.0, 10.49], [2.18, 13.83, 10.93], [0.73, 8.61, 11.14], [0.73, 11.4, 11.15], [2.18, 7.81, 11.64], [0.73, 11.18, 12.87], [2.18, 15.19, 13.35], [2.18, 10.37, 13.37], [0.73, 12.77, 13.57], [2.18, 13.6, 14.02], [2.18, 8.97, 14.39], [0.73, 9.0, 15.34], [2.18, 13.79, 15.75], [0.73, 13.82, 16.69], [0.73, 9.19, 17.07], [2.18, 10.03, 17.52], [0.73, 12.42, 17.72], [0.73, 7.6, 17.74], [2.18, 11.61, 18.22], [0.73, 14.98, 19.45], [2.18, 11.41, 19.94], [2.18, 14.18, 19.98], [0.73, 8.97, 20.16], [2.18, 9.81, 20.62], [2.18, 12.77, 21.01], [0.73, 12.78, 21.98], [2.18, 10.03, 22.35], [0.73, 9.87, 23.29], [0.73, 12.79, 23.72], [2.18, 13.58, 24.23], [0.73, 8.25, 23.89], [0.73, 11.19, 24.47], [2.18, 7.55, 24.6], [0.73, 13.19, 36.5], [2.18, 14.71, 35.22], [0.73, 13.19, 33.66], [2.18, 14.71, 32.21], [0.73, 13.26, 30.69], [2.18, 14.79, 29.05], [0.73, 12.9, 27.74], [2.18, 14.51, 26.52], [0.73, 10.16, 36.5], [2.18, 11.67, 35.22], [0.73, 10.15, 33.66], [2.18, 11.67, 32.21], [0.73, 10.17, 30.79], [2.18, 11.67, 29.29], [0.73, 10.16, 27.98], [2.18, 11.3, 26.06], [0.73, 7.12, 36.5], [2.18, 8.63, 35.22], [0.73, 7.12, 33.66], [2.18, 8.64, 32.21], [0.73, 7.08, 30.77], [2.18, 8.62, 29.34], [0.73, 7.14, 27.85], [2.18, 8.81, 26.51], [0.73, 4.08, 36.5], [2.18, 5.59, 35.22], [0.73, 4.08, 33.66], [2.18, 5.6, 32.21], [0.73, 4.03, 30.7], [2.18, 5.59, 29.26], [0.73, 4.18, 27.73], [2.18, 5.8, 26.33], [0.73, 1.04, 36.5], [2.18, 2.56, 35.22], [0.73, 1.04, 33.66], [2.18, 2.56, 32.21], [0.73, 1.06, 30.68], [2.18, 2.56, 29.1], [0.73, 1.25, 27.43], [2.18, 3.01, 25.92]], "largest_force_eV_per_A": 0.043}, "notes_on_the_results": {"warnings": ["Alone, the slab of Si₃N₄ has states deep in its gap, as a face that isn't fully reconstructed does. Its bare levels, the dipole and the work may therefore be far from a real surface's, and so may the line-up where the crystals hardly bond."]}, "run_times": ["structure search with the learned potential PET-MAD and D3 (124 atoms): 378 s on 16 vCPUs (AMD EPYC).", "r²SCAN+rVV10 potentials and edges of a bulk crystal in our DFT code (14 atoms): 7 s on 16 vCPUs (AMD EPYC).", "HSE06 band edges of a bulk crystal in our DFT code (14 atoms): 12 s on 16 vCPUs (AMD EPYC).", "r²SCAN+rVV10 relaxation of a slab in our DFT code, 5 runs (40 to 124 atoms): 89 to 324 s each on 16 vCPUs (AMD EPYC, Intel Xeon).", "r²SCAN+rVV10 single point of a slab in our DFT code, 5 runs (40 to 124 atoms): 46 to 192 s each on 16 vCPUs (AMD EPYC, Intel Xeon)."]}